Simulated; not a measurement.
{"formula": "Ba2AcAg5Se6", "space_group": "C2/m", "property": "orbital make-up of the electronic states", "method": {"name": "r²SCAN+rVV10, with Löwdin's projections of the states", "program": "our DFT code", "known_error": "In our tests on 61 crystals, our DFT code and VASP agreed within 0.05 eV on a centre and 1 point on a share nine times in ten, but another choice of orbitals often changes a share by 10 to 60% of itself, and typically moves a centre by 0.1 eV, or by 0.3 for an early metal's d and 0.7 for a metal's p."}, "notes": ["Our DFT code projects the states on free atoms' orbitals, made orthogonal by Löwdin's method, and our own script averages over energy, so counts and shares are approximate.", "A shell's centre is the mean energy of the middle 80% of its filled states, over all its element's atoms, and its marks are the means around their 10% and 90% points. Its count includes its share of the bonds, so a formally empty shell has one too.", "Energies are from the valence-band top, and states are counted down to −12 eV, or −17 for Ba 5p, Ac 6d and Se 4p. A shell may have gaps between its marks, so its centre is a mean and needn't be a level. Weight in a distant band can pull a mark far out, and the centre too.", "The shares of the highest filled and the lowest empty state are means over any states that are degenerate with them. Those within 0.3 eV can differ, since a flatter band nearby can outweigh that state.", "The rest of the states lies in shells that aren't named, such as most elements' outer s, or in no orbital, as between the atoms. At the lowest empty state it is so large that the named shells are a poor description. Most metals' empty p shells aren't projected on, so their neighbours' counts and shares take in part of that weight.", "The empty d shell of Ba is projected on for the shares, and not for the counts.", "The d shells of Ba and Ac are wide enough to take in part of the neighbours' states, so their weight in the filled states can be too high.", "The f shell of Ac is empty in the free atom, so its count is mixed in from other states, and its weight in the filled states depends much on the projection.", "These states are calculated without spin–orbit coupling, which would split Ba 5p and Se 4p.", "The remaining notes are on the crystal's structure and ground state.", "r²SCAN+rVV10 puts Cu's and Ag's filled d levels too high, so such a compound's gap is typically 0.6 to 1.1 eV too narrow, and can close."], "values": {"filled_shells": {"Ag 4d": {"electrons_per_atom": 9.8, "centre_eV": -3.7, "lower_mark_eV": -4.7, "upper_mark_eV": -2.0}, "Ba 5p": {"electrons_per_atom": 6.0, "centre_eV": -13.0, "lower_mark_eV": -13.6, "upper_mark_eV": -12.1}, "Ac 6d": {"electrons_per_atom": 2.0, "centre_eV": null, "lower_mark_eV": null, "upper_mark_eV": -1.2}, "Ac 5f": {"electrons_per_atom": 0.5, "centre_eV": -2.11, "lower_mark_eV": -7.5, "upper_mark_eV": -0.7}, "Se 4p": {"electrons_per_atom": 5.0, "centre_eV": -2.38, "lower_mark_eV": -4.7, "upper_mark_eV": -0.7}}, "shares_within_0.3_eV_of_the_valence_band_top_percent": {"Se 4p": 67, "Ag 4d": 25, "Ba 5d": 2, "Ac 6d": 1, "Ac 5f": 1, "the rest": 3}, "shares_within_0.3_eV_of_the_conduction_band_bottom_percent": {"Ac 6d": 38, "Ba 5d": 27, "Se 4p": 10, "Ag 4d": 3, "Ac 5f": 1, "the rest": 21}, "shares_of_the_highest_filled_state_percent": {"Se 4p": 69, "Ag 4d": 25, "Ba 5d": 2, "Ac 5f": 2, "the rest": 2}, "shares_of_the_lowest_empty_state_percent": {"Se 4p": 14, "Ag 4d": 7, "Ac 6d": 2, "Ba 5d": 1, "the rest": 76}}, "structure": {"cell": {"a": 14.365, "b": 4.461, "c": 11.576, "beta": 92.89}, "sites": [["Ag", "2a", 0, 0, 0], ["Ag", "4i", 0.0261, 0, 0.2513], ["Ag", "4i", 0.3672, 0, 0.0284], ["Ba", "4i", 0.2469, 0, 0.7174], ["Ac", "2d", 0, 0.5, 0.5], ["Se", "4i", 0.1412, 0, 0.4446], ["Se", "4i", 0.1628, 0, 0.0948], ["Se", "4i", 0.4196, 0, 0.2492]], "relaxed_in": "r²SCAN+rVV10", "starting_structure": "a guess, made by putting other elements into another crystal's structure, and relaxing or resizing it with learned potentials"}, "ground_state": {"method": "r²SCAN+rVV10", "program": "our DFT code", "energy_above_hull_meV_per_atom": 0, "magnetic_order": "none"}, "notes_on_the_results": {"notes": ["Part of Ac 6d lies far down, among the s bands, which pull its lower mark down to −12.5 eV, and can pull its centre too, which comes out at −3.83 eV, so neither is given as a value.", "The highest energy at which Ba 5p holds most of the states is −12.83 eV, with no empty range between that and the next filled states."]}, "run_times": {"this_property": ["Our DFT code, r²SCAN+rVV10 single point with density of states, 2 runs (14 atoms, 108 k-points, 845-point k-mesh for the density of states): 90 to 98 s each on 16 vCPUs (Intel Xeon).", "Of these, the runs added for the analysis of the shells (methods run: r²SCAN+rVV10) used 24 vCPU-minutes.", "Of these, the runs added for the analysis of the band edges (methods run: r²SCAN+rVV10) used 26 vCPU-minutes.", "A calculation may also rest on runs that weren't added for it."]}}